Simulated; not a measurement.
{"subject": "Segregation of Ti to the Σ9 (221)[1-10] symmetric tilt boundary of Rh (fcc)", "series": ["Guests at the Σ9 (221)[1-10] symmetric tilt boundary of Rh (fcc), in which the guest changes", "Ti at the grain boundaries of Rh (fcc), in which the boundary changes", "Ti at the Σ9 (221)[1-10] symmetric tilt boundary of fcc metals, in which the host changes"], "method": "Plane-wave PAW r²SCAN, at a cutoff of 450 eV, with no spin–orbit coupling, zero-point energy or entropy. The periodic cell has 152 sites and one guest for every 0.87 nm² of the boundary, 9.7 Å from its images. Its size is fixed, and its second boundary, whose atoms are held, is 12.3 Å away. The learned potential PET-MAD proposed forms at the boundary from 21 starts. r²SCAN relaxed 6 of those forms, mostly the likeliest to be lowest. The perfect crystal, in a cell of 108 sites, was searched likewise. The starts had the guest both on sites and in holes, and an atom that it replaces goes to the perfect crystal. A guest beside a vacancy wasn't tried, and a large one may lie lower there. Relaxations ran to 0.015 eV/Å, looser than the program's default, on 4 k-points with a Gaussian smearing of 0.25 eV. Each energy is a single point on 28 k-points, at a smearing of 0.15 eV, with a search for lower electronic states, extrapolated to no smearing. In those the program solves a few k-points and interpolates to the rest, which isn't its default, and the search's trials take a coarser mesh. The other cells' meshes are about as dense. The other methods are such single points on r²SCAN's lowest structures, scaled to their own volume of Rh: PBEsol (360 eV, lengths × 0.9943) and RPBE (360 eV, lengths × 1.0142). Neighbours are an element's atoms up to 1.25 times as far as its nearest. A segregation energy is a form's energy less that of the guest's lowest form in the perfect crystal, so a negative one means that the boundary binds it. Whether the guest would dissolve or precipitate isn't tested.", "known_errors": "In our tests on 14 cases in metals, twice the area moved the lowest segregation energy by 0.04 eV on average (6% of the mean size, and at most 0.20 eV), and the change in the work of separation by 0.05 eV on average (5% of the mean size, and at most 0.39 eV). Harder searches on other potentials found a form over 0.05 eV lower, in the bulk or at the boundary, in none of 40 random cases, and on the faces in 1 of 40.", "lab_check": "This sort missed its lab check, of segregation energies in metals. Differences between guests' enthalpies in one metal were off by 0.43 eV, or 139% of their measured size. The median of three of our higher-energy boundaries stood for a polycrystal. Ours is the lowest site's energy at 0 K, while a measurement is made hot, and averages over many sites.", "clean_boundary": {"method": "r²SCAN", "crystal": "fcc", "sigma": 9, "disorientation_deg": 38.94, "energy_J_m2": 1.179, "excess_volume_A": 0.27, "work_of_separation_J_m2": 3.84, "roomiest_hole_radius_A": 2.08, "roomiest_hole_radius_in_the_bulk_A": 1.9, "repeat_in_coincidence_cells": 1, "found_by": "A search of 1,850 trials on interatomic potentials, ranked by the learned PET-MAD, varied the grains' slide, the boundary's number of atoms and its repeat, at the crystal's composition. r²SCAN relaxed the lowest candidates, and this is the lowest of those that ended soundly, or the simplest that ties with it."}, "in_the_perfect_crystal": [{"form": "in place of Rh", "r²SCAN": {"site_without_the_guest": {"neighbours": "12 Rh at a mean 2.69 Å", "Voronoi_volume_A3": 13.7}, "guest_to_neighbours_A": {"Rh": [2.67, 2.68, 2.68, 2.68, 2.68, 2.68, 2.68, 2.68, 2.68, 2.68, 2.68, 2.68]}, "guest_Voronoi_volume_A3": 13.5, "largest_move_of_the_host_A": 0.03, "guest_Bader_charge_e": 1.55}}], "at_the_boundary": [{"form": "in place of Rh, 3.6 Å from the plane", "such_places_per_nm2": 9.23, "r²SCAN": {"site_without_the_guest": {"neighbours": "12 Rh at a mean 2.69 Å", "Voronoi_volume_A3": 13.8}, "guest_to_neighbours_A": {"Rh": [2.62, 2.66, 2.66, 2.66, 2.66, 2.67, 2.67, 2.68, 2.68, 2.75, 2.75, 2.75]}, "guest_Voronoi_volume_A3": 13.6, "largest_move_of_the_host_A": 0.03, "guest_Bader_charge_e": 1.56, "segregation_energy_eV": -0.18}}, {"form": "in place of Rh, 1.1 Å from the plane (the roomiest site)", "such_places_per_nm2": 9.23, "r²SCAN": {"site_without_the_guest": {"neighbours": "10 Rh at a mean 2.66 Å", "Voronoi_volume_A3": 14.9}, "guest_to_neighbours_A": {"Rh": [2.45, 2.54, 2.54, 2.69, 2.69, 2.73, 2.73, 2.8, 2.85, 2.85]}, "guest_Voronoi_volume_A3": 15.0, "largest_move_of_the_host_A": 0.06, "guest_Bader_charge_e": 1.54, "segregation_energy_eV": 0.02}}, {"form": "in place of Rh, 3.0 Å from the plane (the tightest site)", "such_places_per_nm2": 9.23, "r²SCAN": {"site_without_the_guest": {"neighbours": "12 Rh at a mean 2.68 Å", "Voronoi_volume_A3": 13.6}, "guest_to_neighbours_A": {"Rh": [2.61, 2.65, 2.65, 2.65, 2.65, 2.65, 2.67, 2.67, 2.7, 2.7, 2.71, 2.71]}, "guest_Voronoi_volume_A3": 13.4, "largest_move_of_the_host_A": 0.03, "guest_Bader_charge_e": 1.55, "segregation_energy_eV": 0.04}}, {"form": "in place of Rh, 1.7 Å from the plane", "such_places_per_nm2": 9.23, "r²SCAN": {"site_without_the_guest": {"neighbours": "12 Rh at a mean 2.74 Å", "Voronoi_volume_A3": 14.6}, "guest_to_neighbours_A": {"Rh": [2.6, 2.61, 2.63, 2.64, 2.69, 2.69, 2.69, 2.7, 2.7, 2.81, 2.82, 3.23]}, "guest_Voronoi_volume_A3": 14.5, "largest_move_of_the_host_A": 0.06, "guest_Bader_charge_e": 1.54, "segregation_energy_eV": 0.16}}, {"form": "in place of Rh, 2.4 Å from the plane", "such_places_per_nm2": 9.23, "r²SCAN": {"site_without_the_guest": {"neighbours": "11 Rh at a mean 2.67 Å", "Voronoi_volume_A3": 14.4}, "guest_to_neighbours_A": {"Rh": [2.6, 2.61, 2.63, 2.63, 2.69, 2.69, 2.69, 2.7, 2.72, 2.72, 2.76]}, "guest_Voronoi_volume_A3": 14.4, "largest_move_of_the_host_A": 0.05, "guest_Bader_charge_e": 1.55, "segregation_energy_eV": 0.19}}, {"form": "in place of Rh, 0.6 Å from the plane", "such_places_per_nm2": 9.23, "r²SCAN": {"site_without_the_guest": {"neighbours": "10 Rh at a mean 2.63 Å", "Voronoi_volume_A3": 14.1}, "guest_to_neighbours_A": {"Rh": [2.43, 2.59, 2.6, 2.6, 2.6, 2.63, 2.63, 2.64, 2.72, 2.72]}, "guest_Voronoi_volume_A3": 13.8, "largest_move_of_the_host_A": 0.07, "guest_Bader_charge_e": 1.5, "segregation_energy_eV": 0.24}}], "lowest_form": {"segregation_energy_eV": {"r²SCAN": -0.18, "PBEsol": -0.18, "RPBE": -0.16}, "agreement": "The methods agree on the sign. In r²SCAN, PBEsol and RPBE the boundary binds the guest. They span 0.02 eV, or 11% of the largest."}, "cohesion": {"method": "The cell is parted at the weakest cut that was found for the clean boundary (others may be as weak) by 13 Å of vacuum, with a dipole correction, and relaxed. The change in the work of separation is the guest's energy on the faces less that in its lowest form at the boundary (Rice and Wang's measure), so a positive one strengthens it and a negative one embrittles it. This is ideal brittle parting, with no plasticity, and it matters only as far as the guest gathers there. r²SCAN relaxed 3 of the potential's forms on the faces.", "lab_check": "This sort passed its lab check, of the sign of a guest's effect on cohesion in metals. Most of those measurements are loose, and the size of the change is unchecked.", "doubts": ["Some of these results are doubtful; see the notes after them."], "with_the_guest_in_its_lowest_form_on_or_just_under_either_face": {"form": "in place of Rh, 2.4 Å beneath the outermost plane of a face", "r²SCAN": {"site_without_the_guest": {"neighbours": "12 Rh at a mean 2.68 Å", "Voronoi_volume_A3": 13.6}, "guest_to_neighbours_A": {"Rh": [2.5, 2.59, 2.6, 2.66, 2.67, 2.69, 2.7, 2.7, 2.7, 2.73, 2.73, 2.73]}, "guest_Voronoi_volume_A3": 13.4, "largest_move_of_the_host_A": 0.03, "guest_Bader_charge_e": 1.57, "change_in_work_function_eV": 0.01, "segregation_energy_eV": -0.44}, "change_in_work_of_separation_eV_per_guest": {"r²SCAN": -0.26, "PBEsol": -0.27, "RPBE": -0.26}, "at_this_coverage": {"r²SCAN": {"J_m2": -0.05, "percent_of_the_clean_work": -1.3}}, "agreement": "The methods agree on the sign. In r²SCAN, PBEsol and RPBE it lowers the work of separation of the boundary. They span 0.01 eV, or 4% of the largest."}, "with_the_guest_left_where_that_cut_finds_it": "That cut misses the guest, which stays 3.0 Å under a face.", "notes_on_the_results": {"doubts": ["In r²SCAN, on the faces, the cell without the guest is magnetic, which may be an artefact."]}}, "structure": {"about": "The lowest form at the boundary, relaxed in r²SCAN, in Å, from the guest outwards. The boundary is normal to z.", "cell": [[5.375, 8.062, 0.0], [-5.375, 8.062, 0.0], [0.0, 0.0, 24.61]], "atoms": "Ti 0.00 0.00 0.00; Rh 0.00 0.97 2.43; Rh -1.33 -2.18 -0.72; Rh 1.33 -2.19 -0.72; Rh 1.34 -1.37 1.84; Rh -1.34 -1.37 1.85; Rh 1.34 2.26 0.51; Rh -1.34 2.26 0.51; Rh -2.68 0.02 -0.08; Rh 2.68 0.02 -0.08; Rh 0.00 -0.85 -2.61; Rh 1.34 1.36 -1.98; Rh -1.34 1.36 -1.98; Rh 0.00 -3.54 1.15; Rh -2.68 0.98 2.42; Rh 2.68 0.98 2.42; Rh -2.68 -0.86 -2.62; Rh 2.68 -0.86 -2.62; Rh 0.00 3.61 -1.37; Rh 0.00 -0.90 4.08; Rh 1.34 3.15 2.98; Rh -1.34 3.15 2.98; Rh 2.68 -3.53 1.16; Rh -2.68 -3.53 1.16; Rh 4.03 -1.36 1.85; Rh -4.03 -1.36 1.85; Rh 0.00 -4.44 -1.37; Rh 0.00 4.52 1.15; Rh -1.34 -3.08 -3.26; Rh 1.34 -3.08 -3.26; Rh -2.68 3.60 -1.38; Rh 2.68 3.59 -1.38; Rh 4.03 1.36 -1.99; Rh -4.03 1.36 -1.99; Rh 0.00 2.72 -3.87; Rh 1.34 0.48 -4.53; Rh -1.34 0.48 -4.53; Rh 2.68 -0.88 4.08; Rh -2.69 -0.88 4.08; Rh 2.70 2.73 -3.89; Rh -2.70 2.73 -3.89; Rh 0.00 -1.74 -5.19; Rh -1.35 -3.05 4.63; Rh 1.34 -3.05 4.63; Rh 0.00 2.69 5.22; Rh 1.34 -4.92 2.98; Rh -1.35 -4.92 2.98; Rh -1.35 -5.79 0.51; Rh 1.35 -5.79 0.51; Rh 1.35 5.86 -0.72; Rh -1.35 5.86 -0.72; Rh 1.34 0.50 5.89; Rh -1.34 0.50 5.89; Rh -2.69 -1.74 -5.16; Rh 2.69 -1.74 -5.16; Rh 4.03 0.48 -4.53; Rh -4.03 0.48 -4.53; Rh -1.35 4.98 -3.26; Rh 1.35 4.98 -3.26; Rh 2.68 2.68 5.21; Rh -2.69 2.68 5.21; Rh 0.00 -5.34 -3.87; Rh 0.00 1.82 -6.41; Rh 0.00 -1.76 6.54; Rh 1.34 5.02 4.62; Rh -1.34 5.02 4.62; Rh -1.35 -3.99 -5.76; Rh 1.35 -3.99 -5.77; Rh 4.03 0.50 5.90; Rh -4.03 0.50 5.90; Rh -1.34 4.08 -5.77; Rh 1.34 4.08 -5.77; Rh 2.69 1.82 -6.42; Rh -2.69 1.82 -6.42; Rh -1.34 -0.36 -7.09; Rh 1.34 -0.36 -7.09; Rh 2.69 -1.76 6.54; Rh -2.69 -1.76 6.54; Rh 0.00 -7.08 2.42; Rh 0.00 -5.38 5.21; Rh 0.00 7.20 -2.62; Rh 0.00 1.84 7.77; Rh 0.00 -8.04 -0.08; Rh 0.00 -2.70 -7.68; Rh 0.00 6.32 -5.17; Rh -4.03 -0.36 -7.09; Rh 4.03 -0.36 -7.09; Rh 0.00 7.18 4.08; Rh -1.34 -4.00 7.14; Rh 1.34 -4.01 7.14; Rh 1.34 4.06 7.14; Rh -1.35 4.06 7.14; Rh 2.69 1.83 7.77; Rh -2.69 1.83 7.77; Rh 1.34 -0.41 8.43; Rh -1.34 -0.41 8.43; Rh -2.69 -2.70 -7.68; Rh 2.69 -2.70 -7.68; Rh -1.34 3.20 -8.23; Rh 1.34 3.21 -8.23; Rh 0.00 -6.24 -6.41; Rh 0.00 6.31 6.54; Rh 4.03 -0.41 8.43; Rh -4.03 -0.41 8.43; Rh 0.00 -0.83 -9.32; Rh 0.00 5.37 -7.68; Rh 0.00 -2.67 9.05; Rh -1.34 -4.86 -8.23; Rh 1.34 -4.86 -8.23; Rh -2.69 -0.83 -9.32; Rh 2.69 -0.83 -9.32; Rh 2.69 -2.67 9.05; Rh -2.69 -2.67 9.05; Rh 0.00 -6.23 7.77; Rh -1.34 1.33 -9.88; Rh 1.34 1.33 -9.88; Rh 1.34 3.18 9.68; Rh -1.34 3.18 9.68; Rh 0.00 0.96 10.31; Rh 0.00 5.39 9.05; Rh -2.69 0.96 10.31; Rh 2.69 0.96 10.31; Rh -4.03 1.33 -9.88; Rh 4.03 1.33 -9.88; Rh -1.35 -4.89 9.68; Rh 1.34 -4.89 9.68; Rh 1.34 -1.30 10.93; Rh -1.35 -1.30 10.93; Rh 0.00 3.67 -10.46; Rh 0.00 -4.39 -10.46; Rh -2.69 3.67 -10.46; Rh 2.69 3.67 -10.46; Rh 1.34 -2.21 -11.14; Rh -1.34 -2.21 -11.14; Rh 4.03 -1.30 10.93; Rh -4.03 -1.30 10.93; Rh 0.00 0.04 -11.79; Rh 0.00 7.24 -9.32; Rh 2.69 0.04 -11.79; Rh -2.69 0.04 -11.79; Rh 0.00 -3.54 11.59; Rh 2.69 -3.54 11.59; Rh -2.69 -3.54 11.59; Rh 0.00 4.52 11.59; Rh -1.34 2.29 12.22; Rh 1.34 2.29 12.22; Rh 0.00 -7.11 10.31; Rh -1.34 5.86 -11.14; Rh 1.34 5.86 -11.14; Rh 1.34 -5.77 12.22; Rh -1.34 -5.77 12.22; Rh 0.00 -8.02 -11.79"}, "run_times": ["relaxations with the learned potential PET-MAD, which propose the guest's sites, 3 runs (108 to 152 atoms): 91 to 213 s each on 16 vCPUs (AMD EPYC, Intel Xeon).", "r²SCAN relaxation, 12 runs (108 to 152 atoms): 90 to 583 s each on 8 vCPUs (AMD EPYC, Intel Xeon).", "r²SCAN single point, with a search for lower electronic states, in the DFT code, 3 runs (108 to 152 atoms): 33 to 67 s each on one H200.", "PBEsol stresses of the perfect crystal, for its lattice, in the DFT code (1 atoms): 6 s on 16 vCPUs (AMD EPYC).", "PBEsol single point, with a search for lower electronic states, in the DFT code, 2 runs (108 atoms): 144 to 244 s each on 8 vCPUs (AMD EPYC).", "RPBE stresses of the perfect crystal, for its lattice, in the DFT code (1 atoms): 5 s on 16 vCPUs (AMD EPYC).", "RPBE single point, with a search for lower electronic states, in the DFT code, 2 runs (108 atoms): 247 to 356 s each on 8 vCPUs (AMD EPYC).", "r²SCAN single point, with a search for lower electronic states, in the DFT code, 7 runs (152 atoms): 998 to 10,726 s each on 16 vCPUs (AMD EPYC, Intel Xeon).", "PBEsol single point, with a search for lower electronic states, in the DFT code (152 atoms): 1,509 s on 16 vCPUs (Intel Xeon).", "PBEsol single point, with a search for lower electronic states, in the DFT code, 2 runs (152 atoms): 22 to 24 s each on one H200.", "RPBE single point, with a search for lower electronic states, in the DFT code (152 atoms): 1,300 s on 16 vCPUs (Intel Xeon Platinum 8259CL).", "RPBE single point, with a search for lower electronic states, in the DFT code, 2 runs (152 atoms): 24 s each on one H200.", "r²SCAN relaxation (152 atoms): 36 s on one H200.", "r²SCAN relaxation, in which at least one calculation stopped for want of memory, 3 runs: 543 to 3,021 s each on 16 vCPUs (AMD EPYC 9R45, Intel Xeon).", "r²SCAN relaxation, 3 runs (152 atoms): 1,775 to 2,859 s each on 32 vCPUs (AMD EPYC 9755).", "r²SCAN relaxation (152 atoms): 1,830 s on 16 vCPUs (AMD EPYC 9755).", "r²SCAN single point, with a search for lower electronic states, in the DFT code, 2 runs (152 atoms): 1,051 to 3,504 s each on 32 vCPUs (AMD EPYC, Intel Xeon).", "PBEsol single point, with a search for lower electronic states, in the DFT code, 2 runs (152 atoms): 29 to 33 s each on one H100.", "RPBE single point, with a search for lower electronic states, in the DFT code (152 atoms): 755 s on 32 vCPUs (AMD EPYC).", "RPBE single point, with a search for lower electronic states, in the DFT code (152 atoms): 27 s on one H100."]}